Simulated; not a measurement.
{"series": "Adsorption of compounds of Al on Si₀.₅Ge₀.₅(100), with OH on each dimer's Si and H on its Ge, on alternate sides of the row", "what_changes": "the ligands", "about": "These values are gathered from the members' own records, and the series may have further members that aren't given here. A pair of members is compared in the methods that have both. The methods disagree on it if two put it in opposite orders, each by more than any stated margin, and it's otherwise too close to tell if one is within that margin. Signs are counted likewise. A percentage is null where the mean size is within the margin. Agreement between methods doesn't show that they're right.", "quantities": [{"quantity": "adsorption energy, in eV", "methods_and_checks": ["Plane-wave PAW DFT, with one adsorbate in a periodic slab's cell. A learned potential proposed the poses, r²SCAN+rVV10 relaxed the best, and the other functionals took its lowest structure, which they relaxed again on metals and left as it was elsewhere, so another form may be lower in them. Each value is for the lowest structure found in which the adsorbate stays whole, counted from the clean slab and the free adsorbate, and is negative for binding. A member that reacted in every start, or in effect in its lowest structure, is missing. Reactions weren't searched for and no barrier was calculated, so a member with no remark on a lower product may be only metastable too. Members can also differ in their cell, as each one's coverage shows, and unlike surfaces in their slab's thickness and in how fully they're ended."], "members": [{"member": "AlCl3", "note": "0.8 per nm²; Al bonded to the surface's O at 1.85 Å, hydrogen-bonded; counted from the monomer, though its vapour can be largely dimers; its class is unchecked against measurements", "r²SCAN+rVV10": -1.89, "rev-vdW-DF2": -1.71, "RPBE-D3": -1.62, "HSE06-D3": -1.99, "ωB97M-V": -1.96}, {"member": "AlMe2Cl", "note": "0.8 per nm²; Al bonded to the surface's O at 1.92 Å, hydrogen-bonded; counted from the monomer, though its vapour can be largely dimers; its class is unchecked against measurements", "r²SCAN+rVV10": -1.6, "rev-vdW-DF2": -1.43, "RPBE-D3": -1.35, "HSE06-D3": -1.65, "ωB97M-V": -1.64}, {"member": "AlMe3", "note": "0.8 per nm²; Al bonded to the surface's O at 1.97 Å; counted from the monomer, though its vapour can be largely dimers; the search also met a lower product of a reaction, at -1.72 eV in r²SCAN+rVV10; its class is unchecked against measurements", "r²SCAN+rVV10": -1.42, "rev-vdW-DF2": -1.24, "RPBE-D3": -1.17, "HSE06-D3": -1.44, "ωB97M-V": -1.44}, {"member": "AlMe2(OiPr)", "note": "0.8 per nm²; Al bonded to the surface's O at 1.80 Å; counted from the monomer, though its vapour can be largely dimers; the search also met a lower product of a reaction, at -1.58 eV in r²SCAN+rVV10; its class is unchecked against measurements", "r²SCAN+rVV10": -1.53, "rev-vdW-DF2": -1.31, "RPBE-D3": -1.09, "HSE06-D3": -1.57, "ωB97M-V": -1.56}, {"member": "AlEt3", "note": "0.8 per nm²; Al bonded to the surface's O at 1.96 Å; counted from the monomer, though its vapour can be largely dimers; the search also met a lower product of a reaction, at -1.69 eV in r²SCAN+rVV10; its class is unchecked against measurements", "r²SCAN+rVV10": -1.51, "rev-vdW-DF2": -1.34, "RPBE-D3": -1.28, "HSE06-D3": -1.57, "ωB97M-V": -1.56}], "agreement": {"margin": 0.05, "all methods": {"on_each_member's_sign": {"agree": 5, "disagree": 0}, "on_each_pair's_order": {"agree": 8, "disagree": 1, "too_close_to_tell": 1}}, "rev-vdW-DF2 against r²SCAN+rVV10": {"on_each_member's_sign": {"agree": 5, "disagree": 0}, "on_each_pair's_order": {"agree": 9, "disagree": 0, "too_close_to_tell": 1}, "mean_difference": 0.184, "mean_absolute_difference_as_percent_of_the_mean_size": 11.6, "mean_absolute_difference_in_changes_between_members_as_percent_of_their_mean_size": 10.7}, "RPBE-D3 against r²SCAN+rVV10": {"on_each_member's_sign": {"agree": 5, "disagree": 0}, "on_each_pair's_order": {"agree": 8, "disagree": 1, "too_close_to_tell": 1}, "mean_difference": 0.288, "mean_absolute_difference_as_percent_of_the_mean_size": 18.1, "mean_absolute_difference_in_changes_between_members_as_percent_of_their_mean_size": 42.7}, "HSE06-D3 against r²SCAN+rVV10": {"on_each_member's_sign": {"agree": 5, "disagree": 0}, "on_each_pair's_order": {"agree": 9, "disagree": 0, "too_close_to_tell": 1}, "mean_difference": -0.054, "mean_absolute_difference_as_percent_of_the_mean_size": 3.4, "mean_absolute_difference_in_changes_between_members_as_percent_of_their_mean_size": 17.5}, "ωB97M-V against r²SCAN+rVV10": {"on_each_member's_sign": {"agree": 5, "disagree": 0}, "on_each_pair's_order": {"agree": 9, "disagree": 0, "too_close_to_tell": 1}, "mean_difference": -0.042, "mean_absolute_difference_as_percent_of_the_mean_size": 2.6, "mean_absolute_difference_in_changes_between_members_as_percent_of_their_mean_size": 11.7}}}]}